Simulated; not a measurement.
{"material": "amorphous As₂₉Ge₁₂S₃₈.₉Se₂₀.₁", "family": "chalcogenide glasses", "design": {"Ge": 12, "As": 29, "Sb": 0, "Si": 0, "Ga": 0, "chalcogens": {"S": 66, "Se": 34}}, "nominal_atomic_percent": {"As": 29, "Ge": 12, "S": 38.94, "Se": 20.06}, "method": "One small cell of this glass, which a learned potential quenched from the melt. r²SCAN-D3 in the DFT code relaxed the atoms without spin, in a cell whose volume the potential had set, and HSE06 was run on the result. A gap lies between a cell's highest filled and lowest empty levels at Γ. The gap without tail states leaves about four orbitals per hundred atoms out of each band. The formation energy is from the elements' crystals, with no correction. The quench is many orders of magnitude faster than any real melt's, and the glass has no hydrogen or pores, so a deposited film may be denser or lighter. This composition may crystallise or unmix when it is really melted. In tests r²SCAN-D3 lowered the potential's resting cells by 20 to 75 meV/atom, so the potential's structures are approximate.", "check_against_measurements": "None of these values has been checked against measurements.", "atoms_in_the_cell": {"As": 24, "Ge": 10, "S": 32, "Se": 17}, "shows_crystalline_order": false, "formation_energy_ev_per_atom": -0.115, "r2scan_gap_ev": 1.617, "r2scan_gap_without_tail_states_ev": 2.015, "hse06_gap_ev": 2.177, "hse06_gap_without_tail_states_ev": 2.613, "relaxation": {"converged": true, "steps": 19, "energy_change_ev": -1.343, "largest_force_left_ev_per_angstrom": 0.028}, "structure_from_the_learned_potential": {"cubic_cell_side_angstrom": 13.443, "positions_angstrom": {"As": [[7.577, 7.024, 1.779], [2.626, 1.747, 12.3], [5.055, 12.648, 11.205], [1.721, 5.857, 8.984], [1.605, 10.908, 2.177], [8.719, 10.851, 5.89], [3.776, 6.94, 7.896], [4.288, 1.07, 4.694], [11.594, 2.646, 6.802], [1.225, 8.766, 5.858], [4.051, 10.985, 12.855], [3.611, 5.241, 12.675], [12.567, 10.58, 2.544], [3.342, 1.663, 7.982], [13.389, 0.425, 8.508], [1.574, 11.026, 4.728], [10.629, 8.159, 7.162], [8.885, 11.434, 3.435], [6.862, 3.777, 12.228], [11.66, 5.45, 8.842], [3.107, 3.792, 9.52], [7.264, 10.876, 8.952], [2.652, 7.351, 4.368], [8.826, 3.397, 1.248]], "Ge": [[0.502, 2.464, 1.449], [9.833, 10.52, 11.497], [12.493, 10.473, 9.289], [6.67, 12.463, 3.186], [1.584, 8.556, 12.971], [12.096, 7.735, 11.205], [7.068, 10.311, 0.554], [1.822, 5.036, 2.066], [10.96, 0.456, 2.12], [9.833, 6.704, 3.994]], "S": [[3.707, 6.012, 1.35], [12.312, 5.514, 11.014], [0.266, 4.513, 0.531], [12.8, 8.326, 13.253], [2.327, 2.935, 2.667], [4.406, 12.571, 5.873], [0.161, 5.138, 7.564], [6.561, 3.287, 0.976], [9.919, 13.345, 4.018], [11.911, 11.388, 11.245], [2.216, 10.295, 11.705], [2.564, 6.994, 11.676], [5.084, 11.472, 9.295], [0.929, 0.818, 0.011], [12.085, 12.269, 1.114], [8.986, 4.445, 12.695], [9.288, 10.398, 0.234], [5.696, 9.436, 12.451], [13.43, 8.475, 9.573], [7.678, 12.321, 7.204], [12.31, 2.035, 2.926], [6.805, 9.086, 2.428], [0.827, 6.181, 3.697], [11.141, 4.969, 4.521], [10.791, 10.352, 7.827], [6.312, 12.391, 0.965], [8.348, 7.799, 7.385], [12.831, 11.591, 4.553], [4.683, 2.525, 6.395], [7.339, 9.026, 6.119], [2.35, 8.87, 1.648], [10.666, 8.588, 4.944]], "Se": [[1.255, 3.032, 10.766], [8.403, 12.2, 10.582], [0.807, 11.655, 8.22], [9.764, 3.479, 5.426], [11.335, 0.293, 7.228], [5.03, 11.13, 4.313], [3.579, 5.715, 5.864], [5.809, 5.936, 11.956], [1.294, 1.5, 6.769], [9.995, 7.246, 1.708], [10.836, 3.223, 9.007], [9.808, 8.278, 10.731], [6.571, 1.248, 3.918], [2.821, 13.371, 10.749], [9.45, 1.196, 0.463], [2.98, 9.173, 7.422], [7.549, 6.128, 4.018]]}}, "structure_relaxed_by_dft": {"cubic_cell_side_angstrom": 13.443, "positions_angstrom": {"As": [[7.555, 7.02, 1.764], [2.488, 1.813, 12.228], [4.921, 12.656, 11.291], [1.734, 5.825, 9.05], [1.446, 10.802, 2.207], [8.746, 11.056, 6.001], [3.666, 7.176, 8.242], [3.985, 0.85, 4.642], [11.614, 2.682, 6.595], [1.332, 8.536, 5.713], [4.099, 10.929, 12.966], [3.616, 5.209, 12.801], [12.459, 10.452, 2.622], [3.244, 1.839, 7.835], [13.143, 0.448, 8.55], [1.55, 10.868, 4.713], [10.554, 8.236, 7.127], [8.802, 11.629, 3.578], [6.732, 3.466, 11.988], [11.686, 5.472, 8.758], [3.151, 3.821, 9.421], [7.235, 11.067, 8.902], [3.055, 7.231, 4.44], [8.898, 3.248, 0.878]], "Ge": [[0.527, 2.406, 1.438], [9.812, 10.521, 11.494], [12.515, 10.447, 9.3], [6.551, 12.483, 3.217], [1.678, 8.559, 13.026], [12.115, 7.699, 11.211], [7.145, 10.316, 0.511], [2.099, 4.781, 2.284], [11.014, 0.484, 2.121], [9.741, 6.755, 4.081]], "S": [[3.897, 5.846, 1.528], [12.23, 5.496, 10.962], [0.405, 4.58, 0.822], [12.905, 8.198, 13.242], [2.518, 2.59, 2.433], [4.455, 12.579, 6.052], [0.215, 5.34, 7.495], [6.654, 2.807, 0.718], [9.669, 0.262, 3.896], [11.877, 11.387, 11.244], [2.248, 10.326, 11.796], [2.973, 7.174, 11.855], [5.028, 11.505, 9.369], [0.649, 0.92, 13.244], [11.991, 12.178, 1.195], [8.886, 4.15, 12.224], [9.36, 10.324, 0.233], [5.837, 9.505, 12.352], [0.025, 8.462, 9.623], [7.596, 12.585, 7.238], [12.441, 1.975, 2.994], [6.945, 9.154, 2.411], [1.425, 5.666, 4.189], [10.948, 5.251, 5.178], [10.764, 10.406, 7.903], [6.429, 12.403, 0.966], [8.287, 8.039, 7.325], [12.797, 11.476, 4.612], [4.033, 2.741, 5.927], [7.35, 9.254, 5.92], [2.247, 8.736, 1.731], [10.639, 8.653, 4.888]], "Se": [[1.235, 3.025, 10.597], [8.301, 12.193, 10.737], [0.725, 11.714, 8.21], [9.658, 3.416, 5.29], [11.308, 0.332, 6.951], [4.749, 11.253, 4.305], [4.487, 6.394, 6.157], [5.842, 5.718, 12.072], [1.067, 1.515, 6.882], [9.987, 6.994, 1.744], [11.027, 3.172, 8.886], [9.817, 8.224, 10.809], [6.283, 1.262, 3.887], [2.753, 0.037, 10.658], [9.96, 1.204, 0.132], [2.755, 9.243, 7.505], [7.452, 6.167, 4.02]]}}, "run_times": ["a learned potential's quench at 0.5 K/ps in LAMMPS, 4 melts to a run, 4 runs (399 to 401 atoms): 5,094 to 5,862 s each on 4 vCPUs (AMD EPYC).", "a learned potential's quench of 6 small cells in LAMMPS (82 atoms): 214 s on 4 vCPUs (AMD EPYC).", "r²SCAN-D3 relaxation, 6 runs (77 to 83 atoms): 90 to 274 s each on 16 vCPUs (AMD EPYC, Intel Xeon).", "r²SCAN-D3 single point, 6 runs (77 to 83 atoms): 8 to 18 s each on 16 vCPUs (AMD EPYC, Intel Xeon).", "HSE06 single point, 6 runs (77 to 83 atoms): 21 to 28 s each on 16 vCPUs (AMD EPYC)."]}